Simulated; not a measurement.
{"series": "Single impacts of Ar on a rearranged form of amorphous Si₃N₄ with NH₂ and NH, along the normal, aimed at point 2 of an evenly scattered sequence", "what_changes": "the impact's energy", "about": "These values are gathered from the members' own records, and the series may have further members that aren't given here. A pair of members is compared in the methods that have both. The methods disagree on it if two put it in opposite orders, each by more than any stated margin, and it's otherwise too close to tell if one is within that margin. Signs are counted likewise. A percentage is null where the mean size is within the margin. Agreement between methods doesn't show that they're right.", "quantities": [{"quantity": "the share of its energy that the projectile takes away, in %", "methods_and_checks": ["Each value is from one trajectory of a neutral atom into a slab at rest, by Born–Oppenheimer dynamics in VASP in the functional that is named. It hasn't been checked against measurements. The periodic cells are small, which can change what leaves and the damage. Such cells were tested against much larger ones with Ar, on a learned potential. Where either cell lost an atom off its top, both lost as many in about 70%. The counts of broken bonds differed by 28% of their mean. Bonds are judged by distance."], "members": [{"member": "25 eV", "note": "In r²SCAN: The Ar is reflected, and keeps 3.48 eV (13.9% of its energy). Nothing else leaves within 243 fs. No bond is left broken or new.", "r²SCAN": 13.9}, {"member": "50 eV", "note": "In r²SCAN: The Ar is reflected, and keeps 1.72 eV (3.4% of its energy). Nothing else leaves within 294 fs. The impact reaches the slab's back, so the slab wasn't relaxed. Its own record lists a doubt.", "r²SCAN": 3.4, "PBEsol": 2.8, "RPBE": 4.4}]}, {"quantity": "the projectile's greatest depth beneath the host's highest atom, in Å", "methods_and_checks": ["Each value is from one trajectory of a neutral atom into a slab at rest, by Born–Oppenheimer dynamics in VASP in the functional that is named. It hasn't been checked against measurements."], "members": [{"member": "25 eV", "r²SCAN": 2.56}, {"member": "50 eV", "note": "Its own record lists a doubt.", "r²SCAN": 2.88, "PBEsol": 2.94, "RPBE": 3.02}]}, {"quantity": "the greatest kinetic energy of any of the slab's atoms, in eV", "methods_and_checks": ["Each value is from one trajectory of a neutral atom into a slab at rest, by Born–Oppenheimer dynamics in VASP in the functional that is named. It hasn't been checked against measurements."], "members": [{"member": "25 eV", "r²SCAN": 3.28}, {"member": "50 eV", "note": "Its own record lists a doubt.", "r²SCAN": 12.04, "PBEsol": 13.23, "RPBE": 12.4}]}, {"quantity": "the potential energy at the step with the greatest force on the projectile, in eV", "methods_and_checks": ["Single points in VASP on structures from one r²SCAN trajectory for each member, counted from the slab at rest and the projectile far away. All the methods share those structures, and what an impact leaves is partly chance, so their agreement doesn't make a jump between members a trend. No such energy has been checked against a measurement."], "members": [{"member": "25 eV", "r²SCAN": 13.89, "r²SCAN+rVV10": 13.69, "PBEsol": 13.1, "RPBE": 14.51, "HSE06": 13.88}, {"member": "50 eV", "note": "Its own record lists a doubt.", "r²SCAN": 25.77, "r²SCAN+rVV10": 25.58, "PBEsol": 24.68, "RPBE": 26.37}], "agreement": {"margin": 0.2, "all methods": {"on_each_member's_sign": {"agree": 2, "disagree": 0}, "on_each_pair's_order": {"agree": 1, "disagree": 0}}, "r²SCAN+rVV10 against r²SCAN": {"on_each_member's_sign": {"agree": 2, "disagree": 0}, "on_each_pair's_order": {"agree": 1, "disagree": 0}, "mean_difference": -0.195, "mean_absolute_difference_as_percent_of_the_mean_size": 1.0, "mean_absolute_difference_in_changes_between_members_as_percent_of_their_mean_size": 0.1}, "PBEsol against r²SCAN": {"on_each_member's_sign": {"agree": 2, "disagree": 0}, "on_each_pair's_order": {"agree": 1, "disagree": 0}, "mean_difference": -0.94, "mean_absolute_difference_as_percent_of_the_mean_size": 4.7, "mean_absolute_difference_in_changes_between_members_as_percent_of_their_mean_size": 2.5}, "RPBE against r²SCAN": {"on_each_member's_sign": {"agree": 2, "disagree": 0}, "on_each_pair's_order": {"agree": 1, "disagree": 0}, "mean_difference": 0.61, "mean_absolute_difference_as_percent_of_the_mean_size": 3.1, "mean_absolute_difference_in_changes_between_members_as_percent_of_their_mean_size": 0.2}}}]}